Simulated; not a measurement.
{"series": "Thermal ALD on Ru(0001) from Ru(dmbd)(CO)3", "what_changes": "the co-reactant", "about": "These values are gathered from the members' own records, and the series may have further members that aren't given here. A pair of members is compared in the methods that have both. The methods disagree on it if two put it in opposite orders, each by more than any stated margin, and it's otherwise too close to tell if one is within that margin. Signs are counted likewise. A percentage is null where the mean size is within the margin. Agreement between methods doesn't show that they're right.", "quantities": [{"quantity": "the lowest temperature at which the film grows, limited or not, in K", "methods_and_checks": ["Our own mean-field simulations of thermal ALD on one face of the film, every 25 °C from 50 to 650 °C, with rate constants from plane-wave DFT: rev-vdW-DF2's structures and vibrations, and each functional's single points. Doses are 10 Pa of the precursor for 2 s and 100 Pa of each co-reactant for 10 s. optB88-vdW is close kin to rev-vdW-DF2, and RPBE has no dispersion, which can give a molecule a false barrier to landing. The model has only the film's own surface and buries free carbon only where a quantity says so, so it can miss the decomposition that ends a real window. It assumes that by-products never return, so that an uphill cycle can run, that a dose of Si or B limits itself, and that just one layer of a compound film can react in a cycle, and mixes freely. It also assumes that H and a co-reactant's own species don't crowd the precursor's, though in DFT's layers they do. Many windows rest on that, so a note gives rev-vdW-DF2's value with shared crowding where it differs. Each cycle has its own list of steps, whose choice can change a carbon-bearing precursor's growth hundreds of times, and decide whether there is any. A full layer can jam, since a step's products need their whole size in it, which can give a false lack of growth. Growth can be very sensitive to those sizes: making one residue 7% smaller cut one cycle's a hundredfold, and giving fragments that differ only in H their own sizes, in place of one, moved some onsets by over 200 K, in several functionals alike. Growth counts as the film's where it's near its composition, the precursor doesn't go on depositing with its residues, and no one foreign solid stays favoured, with over one atom a nm² of its foreign elements on the face, through all the doses (in unlimited growth, the precursor's) of the last cycle, or of most of the last ones where they swing. One usually is after some dose, so a real film may be impure. Growth doesn't count as self-limited where a longer dose of the precursor, or of a co-reactant with Al or Zn, was found to raise the deposit steeply, to several layers. All four functionals put every checked deposition from a halide, a carbonyl or RuO4 too far uphill, by about half of its enthalpy's mean size, so a lack of growth, or etching, may be false even where they agree. This model missed our pass mark against published processes (70% of each outcome right, and temperatures within 50 K, better than guessing their median and 75% in order). So did an earlier version, whose cases guided its changes. It ran at its own doses, on flat faces, and is fitted to no case, but wasn't built blind to any. Growth counted, self-limited or not, at any temperature that the paper tried, unless one foreign solid stayed favoured. The figures are rev-vdW-DF2's. Its new cases are too few for a pass. Of 6 processes that grew the metal, it grew it in 3, but all of those are just old cases with one more dose. In 6 that grew an oxide or a nitride, it grew no metal, but nothing else either. For 7 precursors, its temperatures of decomposition were a mean 219 K from the published ones (42% of the absolute temperature; +162 K with its sign), or 120 K (23%; +40 K) if their carbon can become graphite, against 85 K for guessing their median. Many of the published ones are only upper bounds, and one is disputed. On the old cases, which are no test of the changes, it grew the metal in 19 of the 24 that did (RPBE in 4, and rev-vdW-DF2 in 2 if every adsorbate crowds every other), and wrongly in 3 of the 11 that didn't. It was off by 78 K (16%; +58 K) in 18 lowest reported temperatures of growth, against 47 K for guessing, and by 267 K (50%; +255 K) in 8 of decomposition, or 126 K (24%; +37 K) with graphite, against 86 K. Temperatures outside 50 to 650 °C count as those ends, and without graphite 9 of the 15 precursors didn't decompose below 650 °C. Most of the processes that grew the metal burn the ligands of Ru, Rh or Ir, and none confirms the model's growth from a chloride, or of a silicide or an aluminide. The model also missed our pass mark on published processes for Co, Cu, Ni, Pt, W and four nitrides, with no silicide or aluminide among them. They were listed beforehand, but the model was then changed after runs on closely related cycles, and a few weren't calculated. In rev-vdW-DF2 it grew the metal in 13 of 15 that did (7 if every adsorbate crowds every other, and 4 in RPBE), though two of those were only a Cu precursor's own decomposition. The count stayed at 13 until more of nitrogen's steps were added, which made it 14, but that came after these results had been seen, so the gain is no test. It grew the metal in just 2 of 12 more that had been set aside as poorer tests. It grew a conducting nitride in 2 of 10 that did, and only from 450 °C. Of 28 that gave an oxide, another nitride or nothing, it wrongly grew the conductor in 11 (4 with that crowding), and nothing in 14. With O₂ or O₃ as the only co-reactant, all 12 processes of Co, Cu, Ni and W really gave oxides, but it gave the metal in 7. It was off by a mean 122 K (23% of the absolute temperature; +89 K with its sign) in 11 lowest reported temperatures of growth, most of all on the nitrides, against 79 K for guessing their median. In 11 temperatures of decomposition, many only bounds and none on Cu or Ni, it was off by 264 K (51%; +264 K), or 135 K (26%; +84 K) with graphite, against 66 K. Those figures count as 650 °C the 2 that didn't grow below that, and the 7 that didn't decompose (1 with graphite)."], "members": [{"member": "(CH3)2NNH2", "note": "None up to 923 K in rev-vdW-DF2, r²SCAN+rVV10 and optB88-vdW. With shared crowding, 723 K. The cycles already deposit from 598 K in rev-vdW-DF2 (solid C), 648 K in r²SCAN+rVV10 (solid C), 548 K in optB88-vdW (solid C) and 673 K in RPBE (solid C), and only the favouring of that solid keeps this from counting. How much of it would form wasn't calculated. The precursor's carbon has no sink in the model's main runs, so any that stays shuts the face, and limits the growth by assumption. A lack of deposition by the precursor alone, or a window's upper end, is therefore no sign that it's stable. In the other limit, if its carbon can also become graphite with no barrier, which may be too easy, the precursor alone first goes on depositing at 275 °C in rev-vdW-DF2. Only bare C atoms and chains become graphite, so any other fragments can jam the face, and delay that by over 100 K.", "RPBE": 698.0}, {"member": "(CH3)3CNH2", "note": "None up to 923 K in rev-vdW-DF2, r²SCAN+rVV10, optB88-vdW and RPBE. The precursor's carbon has no sink in the model's main runs, so any that stays shuts the face, and limits the growth by assumption. A lack of deposition by the precursor alone, or a window's upper end, is therefore no sign that it's stable. In the other limit, if its carbon can also become graphite with no barrier, which may be too easy, the precursor alone first goes on depositing at 275 °C in rev-vdW-DF2. Only bare C atoms and chains become graphite, so any other fragments can jam the face, and delay that by over 100 K."}, {"member": "CH3CH(CH3)OH", "note": "None up to 923 K in rev-vdW-DF2, r²SCAN+rVV10, optB88-vdW and RPBE. The precursor's carbon has no sink in the model's main runs, so any that stays shuts the face, and limits the growth by assumption. A lack of deposition by the precursor alone, or a window's upper end, is therefore no sign that it's stable. In the other limit, if its carbon can also become graphite with no barrier, which may be too easy, the precursor alone first goes on depositing at 275 °C in rev-vdW-DF2. Only bare C atoms and chains become graphite, so any other fragments can jam the face, and delay that by over 100 K."}, {"member": "CH3CH2I and then H2", "note": "None up to 923 K in rev-vdW-DF2 and optB88-vdW. The cycles already deposit from 498 K in rev-vdW-DF2 (solid C), 498 K in r²SCAN+rVV10 (solid C), 473 K in optB88-vdW (solid C) and 498 K in RPBE (solid C), and only the favouring of that solid keeps this from counting. How much of it would form wasn't calculated. The precursor's carbon has no sink in the model's main runs, so any that stays shuts the face, and limits the growth by assumption. A lack of deposition by the precursor alone, or a window's upper end, is therefore no sign that it's stable. In the other limit, if its carbon can also become graphite with no barrier, which may be too easy, the precursor alone first goes on depositing at 275 °C in rev-vdW-DF2. Only bare C atoms and chains become graphite, so any other fragments can jam the face, and delay that by over 100 K.", "r²SCAN+rVV10": 573.0, "RPBE": 923.0}, {"member": "CH3CH2OH", "note": "None up to 923 K in rev-vdW-DF2, r²SCAN+rVV10, optB88-vdW and RPBE. The precursor's carbon has no sink in the model's main runs, so any that stays shuts the face, and limits the growth by assumption. A lack of deposition by the precursor alone, or a window's upper end, is therefore no sign that it's stable. In the other limit, if its carbon can also become graphite with no barrier, which may be too easy, the precursor alone first goes on depositing at 275 °C in rev-vdW-DF2. Only bare C atoms and chains become graphite, so any other fragments can jam the face, and delay that by over 100 K."}, {"member": "CH3OH", "note": "None up to 923 K in rev-vdW-DF2, r²SCAN+rVV10, optB88-vdW and RPBE. The precursor's carbon has no sink in the model's main runs, so any that stays shuts the face, and limits the growth by assumption. A lack of deposition by the precursor alone, or a window's upper end, is therefore no sign that it's stable. In the other limit, if its carbon can also become graphite with no barrier, which may be too easy, the precursor alone first goes on depositing at 275 °C in rev-vdW-DF2. Only bare C atoms and chains become graphite, so any other fragments can jam the face, and delay that by over 100 K. Growth counts as self-limited at 650 °C in rev-vdW-DF2, though it's unlimited at a lower temperature. Only thresholds tell the two apart, so it may still rise in step with the dose."}, {"member": "H2", "note": "None up to 923 K in rev-vdW-DF2 and optB88-vdW. The cycles already deposit from 498 K in rev-vdW-DF2 (solid C), 498 K in r²SCAN+rVV10 (solid C), 473 K in optB88-vdW (solid C) and 498 K in RPBE (solid C), and only the favouring of that solid keeps this from counting. How much of it would form wasn't calculated. The precursor's carbon has no sink in the model's main runs, so any that stays shuts the face, and limits the growth by assumption. A lack of deposition by the precursor alone, or a window's upper end, is therefore no sign that it's stable. In the other limit, if its carbon can also become graphite with no barrier, which may be too easy, the precursor alone first goes on depositing at 275 °C in rev-vdW-DF2. Only bare C atoms and chains become graphite, so any other fragments can jam the face, and delay that by over 100 K.", "r²SCAN+rVV10": 573.0, "RPBE": 923.0}, {"member": "H2O", "note": "With shared crowding, none. The cycles already deposit from 523 K in rev-vdW-DF2 (solid C), 548 K in r²SCAN+rVV10 (solid C), 523 K in optB88-vdW (solid C) and 598 K in RPBE (solid C), and only the favouring of that solid keeps this from counting. How much of it would form wasn't calculated. At 350 °C rev-vdW-DF2 favours solid C after Ru(dmbd)(CO)3, by 0.98 eV an atom; and RuO2 after H2O, by 0.19 eV an atom. The model keeps such atoms on top, for another dose to remove, so a real film may be less pure, or that solid. The precursor's carbon has no sink in the model's main runs, so any that stays shuts the face, and limits the growth by assumption. A lack of deposition by the precursor alone, or a window's upper end, is therefore no sign that it's stable. In the other limit, if its carbon can also become graphite with no barrier, which may be too easy, the precursor alone first goes on depositing at 275 °C in rev-vdW-DF2. Only bare C atoms and chains become graphite, so any other fragments can jam the face, and delay that by over 100 K.", "rev-vdW-DF2": 573.0, "r²SCAN+rVV10": 598.0, "optB88-vdW": 573.0, "RPBE": 648.0}, {"member": "HCHO", "note": "None up to 923 K in rev-vdW-DF2, r²SCAN+rVV10, optB88-vdW and RPBE. The cycles already deposit from 623 K in rev-vdW-DF2 (solid C), 573 K in r²SCAN+rVV10 (solid C) and 623 K in optB88-vdW (solid C), and only the favouring of that solid keeps this from counting. How much of it would form wasn't calculated. The precursor's carbon has no sink in the model's main runs, so any that stays shuts the face, and limits the growth by assumption. A lack of deposition by the precursor alone, or a window's upper end, is therefore no sign that it's stable. In the other limit, if its carbon can also become graphite with no barrier, which may be too easy, the precursor alone first goes on depositing at 275 °C in rev-vdW-DF2. Only bare C atoms and chains become graphite, so any other fragments can jam the face, and delay that by over 100 K. Growth counts as self-limited at 575 to 650 °C in rev-vdW-DF2; 575 to 650 °C in optB88-vdW, though it's unlimited at a lower temperature. Only thresholds tell the two apart, so it may still rise in step with the dose."}, {"member": "HCOOH", "note": "The cycles already deposit from 548 K in rev-vdW-DF2 (solid C), 573 K in r²SCAN+rVV10 (solid C), 548 K in optB88-vdW (solid C) and 673 K in RPBE (solid C), and only the favouring of that solid keeps this from counting. How much of it would form wasn't calculated. At 400 °C rev-vdW-DF2 favours solid C after Ru(dmbd)(CO)3, by 1.08 eV an atom. The model keeps such atoms on top, for another dose to remove, so a real film may be less pure, or that solid. The precursor's carbon has no sink in the model's main runs, so any that stays shuts the face, and limits the growth by assumption. A lack of deposition by the precursor alone, or a window's upper end, is therefore no sign that it's stable. In the other limit, if its carbon can also become graphite with no barrier, which may be too easy, the precursor alone first goes on depositing at 275 °C in rev-vdW-DF2. Only bare C atoms and chains become graphite, so any other fragments can jam the face, and delay that by over 100 K.", "rev-vdW-DF2": 648.0, "r²SCAN+rVV10": 673.0, "optB88-vdW": 648.0, "RPBE": 698.0}, {"member": "HI and then H2", "note": "None up to 923 K in rev-vdW-DF2 and optB88-vdW. The cycles already deposit from 498 K in rev-vdW-DF2 (solid C), 498 K in r²SCAN+rVV10 (solid C), 473 K in optB88-vdW (solid C) and 498 K in RPBE (solid C), and only the favouring of that solid keeps this from counting. How much of it would form wasn't calculated. The precursor's carbon has no sink in the model's main runs, so any that stays shuts the face, and limits the growth by assumption. A lack of deposition by the precursor alone, or a window's upper end, is therefore no sign that it's stable. In the other limit, if its carbon can also become graphite with no barrier, which may be too easy, the precursor alone first goes on depositing at 275 °C in rev-vdW-DF2. Only bare C atoms and chains become graphite, so any other fragments can jam the face, and delay that by over 100 K.", "r²SCAN+rVV10": 573.0, "RPBE": 923.0}, {"member": "N2H4", "note": "With shared crowding, 673 K. The cycles already deposit from 573 K in rev-vdW-DF2 (solid C), 598 K in r²SCAN+rVV10 (solid C), 548 K in optB88-vdW (solid C) and 573 K in RPBE (solid C), and only the favouring of that solid keeps this from counting. How much of it would form wasn't calculated. At 375 °C rev-vdW-DF2 favours solid C after Ru(dmbd)(CO)3, by 1.12 eV an atom. The model keeps such atoms on top, for another dose to remove, so a real film may be less pure, or that solid. The precursor's carbon has no sink in the model's main runs, so any that stays shuts the face, and limits the growth by assumption. A lack of deposition by the precursor alone, or a window's upper end, is therefore no sign that it's stable. In the other limit, if its carbon can also become graphite with no barrier, which may be too easy, the precursor alone first goes on depositing at 275 °C in rev-vdW-DF2. Only bare C atoms and chains become graphite, so any other fragments can jam the face, and delay that by over 100 K. At 275 °C in RPBE the cycles don't settle, but swing, and their mean is given. Such swings need the model's uniform layer, and may not be real.", "rev-vdW-DF2": 598.0, "r²SCAN+rVV10": 648.0, "optB88-vdW": 573.0, "RPBE": 623.0}, {"member": "N2O", "note": "With shared crowding, none. The cycles already deposit from 548 K in rev-vdW-DF2 (solid C), 573 K in r²SCAN+rVV10 (solid C), 548 K in optB88-vdW (solid C) and 598 K in RPBE (solid C), and only the favouring of that solid keeps this from counting. How much of it would form wasn't calculated. At 375 °C rev-vdW-DF2 favours solid C after Ru(dmbd)(CO)3, by 0.96 eV an atom; and RuO2 after N2O, by 0.05 eV an atom. The model keeps such atoms on top, for another dose to remove, so a real film may be less pure, or that solid. The precursor's carbon has no sink in the model's main runs, so any that stays shuts the face, and limits the growth by assumption. A lack of deposition by the precursor alone, or a window's upper end, is therefore no sign that it's stable. In the other limit, if its carbon can also become graphite with no barrier, which may be too easy, the precursor alone first goes on depositing at 275 °C in rev-vdW-DF2. Only bare C atoms and chains become graphite, so any other fragments can jam the face, and delay that by over 100 K.", "rev-vdW-DF2": 598.0, "r²SCAN+rVV10": 623.0, "optB88-vdW": 598.0, "RPBE": 698.0}, {"member": "NH3", "note": "With shared crowding, none. The cycles already deposit from 623 K in rev-vdW-DF2 (solid C), 648 K in r²SCAN+rVV10 (solid C), 598 K in optB88-vdW (solid C) and 823 K in RPBE (solid C), and only the favouring of that solid keeps this from counting. How much of it would form wasn't calculated. At 400 °C rev-vdW-DF2 favours solid C after Ru(dmbd)(CO)3, by 1.12 eV an atom. The model keeps such atoms on top, for another dose to remove, so a real film may be less pure, or that solid. The precursor's carbon has no sink in the model's main runs, so any that stays shuts the face, and limits the growth by assumption. A lack of deposition by the precursor alone, or a window's upper end, is therefore no sign that it's stable. In the other limit, if its carbon can also become graphite with no barrier, which may be too easy, the precursor alone first goes on depositing at 275 °C in rev-vdW-DF2. Only bare C atoms and chains become graphite, so any other fragments can jam the face, and delay that by over 100 K.", "rev-vdW-DF2": 673.0, "r²SCAN+rVV10": 723.0, "optB88-vdW": 698.0, "RPBE": 898.0}, {"member": "NH3 and then H2", "note": "With shared crowding, none. The cycles already deposit from 498 K in rev-vdW-DF2 (solid C), 498 K in r²SCAN+rVV10 (solid C), 473 K in optB88-vdW (solid C) and 498 K in RPBE (solid C), and only the favouring of that solid keeps this from counting. How much of it would form wasn't calculated. At 400 °C rev-vdW-DF2 favours solid C after Ru(dmbd)(CO)3, by 1.13 eV an atom. The model keeps such atoms on top, for another dose to remove, so a real film may be less pure, or that solid. The precursor's carbon has no sink in the model's main runs, so any that stays shuts the face, and limits the growth by assumption. A lack of deposition by the precursor alone, or a window's upper end, is therefore no sign that it's stable. In the other limit, if its carbon can also become graphite with no barrier, which may be too easy, the precursor alone first goes on depositing at 275 °C in rev-vdW-DF2. Only bare C atoms and chains become graphite, so any other fragments can jam the face, and delay that by over 100 K.", "rev-vdW-DF2": 673.0, "r²SCAN+rVV10": 573.0, "optB88-vdW": 673.0, "RPBE": 848.0}, {"member": "O2", "note": "With shared crowding, none. The cycles already deposit from 473 K in optB88-vdW (solid RuO2), and only the favouring of that solid keeps this from counting. How much of it would form wasn't calculated. At 325 °C rev-vdW-DF2 favours solid C after Ru(dmbd)(CO)3, by 1.00 eV an atom; and RuO2 after O2, by 0.66 eV an atom. The model keeps such atoms on top, for another dose to remove, so a real film may be less pure, or that solid. The precursor's carbon has no sink in the model's main runs, so any that stays shuts the face, and limits the growth by assumption. A lack of deposition by the precursor alone, or a window's upper end, is therefore no sign that it's stable. In the other limit, if its carbon can also become graphite with no barrier, which may be too easy, the precursor alone first goes on depositing at 275 °C in rev-vdW-DF2. Only bare C atoms and chains become graphite, so any other fragments can jam the face, and delay that by over 100 K. RuO2 leaves as fast as its vapour pressure in the model allows at 500 °C in RPBE. That rate is an upper bound, and the pressure can be several powers of ten off, so any etching, onset or end of growth there is unsure. At 250 °C in rev-vdW-DF2 the cycles don't settle, but swing, and their mean is given. Such swings need the model's uniform layer, and may not be real.", "rev-vdW-DF2": 448.0, "r²SCAN+rVV10": 473.0, "optB88-vdW": 498.0, "RPBE": 473.0}, {"member": "O2 and then CH3OH", "note": "With shared crowding, none. At 300 °C rev-vdW-DF2 favours solid C after Ru(dmbd)(CO)3, by 0.95 eV an atom; and RuO2 after O2, by 0.68 eV an atom; and C after CH3OH, by 0.35 eV an atom. The model keeps such atoms on top, for another dose to remove, so a real film may be less pure, or that solid. The precursor's carbon has no sink in the model's main runs, so any that stays shuts the face, and limits the growth by assumption. A lack of deposition by the precursor alone, or a window's upper end, is therefore no sign that it's stable. In the other limit, if its carbon can also become graphite with no barrier, which may be too easy, the precursor alone first goes on depositing at 275 °C in rev-vdW-DF2. Only bare C atoms and chains become graphite, so any other fragments can jam the face, and delay that by over 100 K. RuO2 leaves as fast as its vapour pressure in the model allows at 500 °C in RPBE. That rate is an upper bound, and the pressure can be several powers of ten off, so any etching, onset or end of growth there is unsure.", "rev-vdW-DF2": 448.0, "r²SCAN+rVV10": 473.0, "optB88-vdW": 473.0, "RPBE": 448.0}, {"member": "O2 and then H2", "note": "With shared crowding, none. At 300 °C rev-vdW-DF2 favours solid C after Ru(dmbd)(CO)3, by 0.78 eV an atom; and RuO2 after O2, by 0.68 eV an atom. The model keeps such atoms on top, for another dose to remove, so a real film may be less pure, or that solid. The precursor's carbon has no sink in the model's main runs, so any that stays shuts the face, and limits the growth by assumption. A lack of deposition by the precursor alone, or a window's upper end, is therefore no sign that it's stable. In the other limit, if its carbon can also become graphite with no barrier, which may be too easy, the precursor alone first goes on depositing at 275 °C in rev-vdW-DF2. Only bare C atoms and chains become graphite, so any other fragments can jam the face, and delay that by over 100 K. RuO2 leaves as fast as its vapour pressure in the model allows at 500 °C in RPBE. That rate is an upper bound, and the pressure can be several powers of ten off, so any etching, onset or end of growth there is unsure.", "rev-vdW-DF2": 448.0, "r²SCAN+rVV10": 473.0, "optB88-vdW": 473.0, "RPBE": 448.0}, {"member": "O2 and then NH3", "note": "With shared crowding, 698 K. At 300 °C rev-vdW-DF2 favours solid C after Ru(dmbd)(CO)3, by 1.00 eV an atom; and RuO2 after O2, by 0.68 eV an atom; and RuO2 after NH3, by 0.41 eV an atom. The model keeps such atoms on top, for another dose to remove, so a real film may be less pure, or that solid. The precursor's carbon has no sink in the model's main runs, so any that stays shuts the face, and limits the growth by assumption. A lack of deposition by the precursor alone, or a window's upper end, is therefore no sign that it's stable. In the other limit, if its carbon can also become graphite with no barrier, which may be too easy, the precursor alone first goes on depositing at 275 °C in rev-vdW-DF2. Only bare C atoms and chains become graphite, so any other fragments can jam the face, and delay that by over 100 K. RuO2 leaves as fast as its vapour pressure in the model allows at 500 °C in RPBE. That rate is an upper bound, and the pressure can be several powers of ten off, so any etching, onset or end of growth there is unsure. At 200 and 250 °C in rev-vdW-DF2 the cycles don't settle, but swing, and their mean is given. Such swings need the model's uniform layer, and may not be real.", "rev-vdW-DF2": 448.0, "r²SCAN+rVV10": 473.0, "optB88-vdW": 473.0, "RPBE": 448.0}, {"member": "O3", "note": "With shared crowding, none. The cycles already deposit from 473 K in optB88-vdW (solid RuO2), and only the favouring of that solid keeps this from counting. How much of it would form wasn't calculated. At 325 °C rev-vdW-DF2 favours solid C after Ru(dmbd)(CO)3, by 1.00 eV an atom; and RuO2 after O3, by 0.78 eV an atom. The model keeps such atoms on top, for another dose to remove, so a real film may be less pure, or that solid. The precursor's carbon has no sink in the model's main runs, so any that stays shuts the face, and limits the growth by assumption. A lack of deposition by the precursor alone, or a window's upper end, is therefore no sign that it's stable. In the other limit, if its carbon can also become graphite with no barrier, which may be too easy, the precursor alone first goes on depositing at 275 °C in rev-vdW-DF2. Only bare C atoms and chains become graphite, so any other fragments can jam the face, and delay that by over 100 K. At 250 °C in rev-vdW-DF2 the cycles don't settle, but swing, and their mean is given. Such swings need the model's uniform layer, and may not be real.", "rev-vdW-DF2": 448.0, "r²SCAN+rVV10": 473.0, "optB88-vdW": 498.0, "RPBE": 473.0}, {"member": "O3 and then H2", "note": "With shared crowding, none. At 300 °C rev-vdW-DF2 favours solid C after Ru(dmbd)(CO)3, by 0.78 eV an atom; and RuO2 after O3, by 0.80 eV an atom. The model keeps such atoms on top, for another dose to remove, so a real film may be less pure, or that solid. The precursor's carbon has no sink in the model's main runs, so any that stays shuts the face, and limits the growth by assumption. A lack of deposition by the precursor alone, or a window's upper end, is therefore no sign that it's stable. In the other limit, if its carbon can also become graphite with no barrier, which may be too easy, the precursor alone first goes on depositing at 275 °C in rev-vdW-DF2. Only bare C atoms and chains become graphite, so any other fragments can jam the face, and delay that by over 100 K.", "rev-vdW-DF2": 448.0, "r²SCAN+rVV10": 473.0, "optB88-vdW": 473.0, "RPBE": 448.0}, {"member": "chd", "note": "None up to 923 K in rev-vdW-DF2, r²SCAN+rVV10, optB88-vdW and RPBE. The precursor's carbon has no sink in the model's main runs, so any that stays shuts the face, and limits the growth by assumption. A lack of deposition by the precursor alone, or a window's upper end, is therefore no sign that it's stable. In the other limit, if its carbon can also become graphite with no barrier, which may be too easy, the precursor alone first goes on depositing at 275 °C in rev-vdW-DF2. Only bare C atoms and chains become graphite, so any other fragments can jam the face, and delay that by over 100 K."}], "agreement": {"margin": 25.0, "all methods but RPBE": {"on_each_member's_sign": {"agree": 12, "disagree": 0}, "on_each_pair's_order": {"agree": 41, "disagree": 2, "too_close_to_tell": 23}}, "all methods": {"on_each_member's_sign": {"agree": 15, "disagree": 0}, "on_each_pair's_order": {"agree": 58, "disagree": 12, "too_close_to_tell": 35}}, "rev-vdW-DF2 against r²SCAN+rVV10": {"on_each_member's_sign": {"agree": 12, "disagree": 0}, "on_each_pair's_order": {"agree": 41, "disagree": 2, "too_close_to_tell": 23}, "mean_difference": -18.8, "mean_absolute_difference_as_percent_of_the_mean_size": 6.4, "mean_absolute_difference_in_changes_between_members_as_percent_of_their_mean_size": 26.8}, "optB88-vdW against r²SCAN+rVV10": {"on_each_member's_sign": {"agree": 12, "disagree": 0}, "on_each_pair's_order": {"agree": 42, "disagree": 2, "too_close_to_tell": 22}, "mean_difference": -2.08, "mean_absolute_difference_as_percent_of_the_mean_size": 4.9, "mean_absolute_difference_in_changes_between_members_as_percent_of_their_mean_size": 41.8}, "RPBE against r²SCAN+rVV10": {"on_each_member's_sign": {"agree": 15, "disagree": 0}, "on_each_pair's_order": {"agree": 60, "disagree": 12, "too_close_to_tell": 33}, "mean_difference": 102.0, "mean_absolute_difference_as_percent_of_the_mean_size": 21.1, "mean_absolute_difference_in_changes_between_members_as_percent_of_their_mean_size": 175.0}}}, {"quantity": "the width of the film's window of self-limited growth up to 400 °C, in K (25 for each temperature in it)", "methods_and_checks": ["Our own mean-field simulations of thermal ALD on one face of the film, every 25 °C from 50 to 650 °C, with rate constants from plane-wave DFT: rev-vdW-DF2's structures and vibrations, and each functional's single points. Doses are 10 Pa of the precursor for 2 s and 100 Pa of each co-reactant for 10 s. optB88-vdW is close kin to rev-vdW-DF2, and RPBE has no dispersion, which can give a molecule a false barrier to landing. The model has only the film's own surface and buries free carbon only where a quantity says so, so it can miss the decomposition that ends a real window. It assumes that by-products never return, so that an uphill cycle can run, that a dose of Si or B limits itself, and that just one layer of a compound film can react in a cycle, and mixes freely. It also assumes that H and a co-reactant's own species don't crowd the precursor's, though in DFT's layers they do. Many windows rest on that, so a note gives rev-vdW-DF2's value with shared crowding where it differs. Each cycle has its own list of steps, whose choice can change a carbon-bearing precursor's growth hundreds of times, and decide whether there is any. A full layer can jam, since a step's products need their whole size in it, which can give a false lack of growth. Growth can be very sensitive to those sizes: making one residue 7% smaller cut one cycle's a hundredfold, and giving fragments that differ only in H their own sizes, in place of one, moved some onsets by over 200 K, in several functionals alike. Growth counts as the film's where it's near its composition, the precursor doesn't go on depositing with its residues, and no one foreign solid stays favoured, with over one atom a nm² of its foreign elements on the face, through all the doses (in unlimited growth, the precursor's) of the last cycle, or of most of the last ones where they swing. One usually is after some dose, so a real film may be impure. Growth doesn't count as self-limited where a longer dose of the precursor, or of a co-reactant with Al or Zn, was found to raise the deposit steeply, to several layers. All four functionals put every checked deposition from a halide, a carbonyl or RuO4 too far uphill, by about half of its enthalpy's mean size, so a lack of growth, or etching, may be false even where they agree. This model missed our pass mark against published processes (70% of each outcome right, and temperatures within 50 K, better than guessing their median and 75% in order). So did an earlier version, whose cases guided its changes. It ran at its own doses, on flat faces, and is fitted to no case, but wasn't built blind to any. Growth counted, self-limited or not, at any temperature that the paper tried, unless one foreign solid stayed favoured. The figures are rev-vdW-DF2's. Its new cases are too few for a pass. Of 6 processes that grew the metal, it grew it in 3, but all of those are just old cases with one more dose. In 6 that grew an oxide or a nitride, it grew no metal, but nothing else either. For 7 precursors, its temperatures of decomposition were a mean 219 K from the published ones (42% of the absolute temperature; +162 K with its sign), or 120 K (23%; +40 K) if their carbon can become graphite, against 85 K for guessing their median. Many of the published ones are only upper bounds, and one is disputed. On the old cases, which are no test of the changes, it grew the metal in 19 of the 24 that did (RPBE in 4, and rev-vdW-DF2 in 2 if every adsorbate crowds every other), and wrongly in 3 of the 11 that didn't. It was off by 78 K (16%; +58 K) in 18 lowest reported temperatures of growth, against 47 K for guessing, and by 267 K (50%; +255 K) in 8 of decomposition, or 126 K (24%; +37 K) with graphite, against 86 K. Temperatures outside 50 to 650 °C count as those ends, and without graphite 9 of the 15 precursors didn't decompose below 650 °C. Most of the processes that grew the metal burn the ligands of Ru, Rh or Ir, and none confirms the model's growth from a chloride, or of a silicide or an aluminide. The model also missed our pass mark on published processes for Co, Cu, Ni, Pt, W and four nitrides, with no silicide or aluminide among them. They were listed beforehand, but the model was then changed after runs on closely related cycles, and a few weren't calculated. In rev-vdW-DF2 it grew the metal in 13 of 15 that did (7 if every adsorbate crowds every other, and 4 in RPBE), though two of those were only a Cu precursor's own decomposition. The count stayed at 13 until more of nitrogen's steps were added, which made it 14, but that came after these results had been seen, so the gain is no test. It grew the metal in just 2 of 12 more that had been set aside as poorer tests. It grew a conducting nitride in 2 of 10 that did, and only from 450 °C. Of 28 that gave an oxide, another nitride or nothing, it wrongly grew the conductor in 11 (4 with that crowding), and nothing in 14. With O₂ or O₃ as the only co-reactant, all 12 processes of Co, Cu, Ni and W really gave oxides, but it gave the metal in 7. It was off by a mean 122 K (23% of the absolute temperature; +89 K with its sign) in 11 lowest reported temperatures of growth, most of all on the nitrides, against 79 K for guessing their median. In 11 temperatures of decomposition, many only bounds and none on Cu or Ni, it was off by 264 K (51%; +264 K), or 135 K (26%; +84 K) with graphite, against 66 K. Those figures count as 650 °C the 2 that didn't grow below that, and the 7 that didn't decompose (1 with graphite)."], "members": [{"member": "(CH3)2NNH2", "note": "The precursor's carbon has no sink in the model's main runs, so any that stays shuts the face, and limits the growth by assumption. A lack of deposition by the precursor alone, or a window's upper end, is therefore no sign that it's stable. In the other limit, if its carbon can also become graphite with no barrier, which may be too easy, the precursor alone first goes on depositing at 275 °C in rev-vdW-DF2. Only bare C atoms and chains become graphite, so any other fragments can jam the face, and delay that by over 100 K.", "rev-vdW-DF2": 0.0, "r²SCAN+rVV10": 0.0, "optB88-vdW": 0.0, "RPBE": 0.0}, {"member": "(CH3)3CNH2", "note": "The precursor's carbon has no sink in the model's main runs, so any that stays shuts the face, and limits the growth by assumption. A lack of deposition by the precursor alone, or a window's upper end, is therefore no sign that it's stable. In the other limit, if its carbon can also become graphite with no barrier, which may be too easy, the precursor alone first goes on depositing at 275 °C in rev-vdW-DF2. Only bare C atoms and chains become graphite, so any other fragments can jam the face, and delay that by over 100 K.", "rev-vdW-DF2": 0.0, "r²SCAN+rVV10": 0.0, "optB88-vdW": 0.0, "RPBE": 0.0}, {"member": "CH3CH(CH3)OH", "note": "The precursor's carbon has no sink in the model's main runs, so any that stays shuts the face, and limits the growth by assumption. A lack of deposition by the precursor alone, or a window's upper end, is therefore no sign that it's stable. In the other limit, if its carbon can also become graphite with no barrier, which may be too easy, the precursor alone first goes on depositing at 275 °C in rev-vdW-DF2. Only bare C atoms and chains become graphite, so any other fragments can jam the face, and delay that by over 100 K.", "rev-vdW-DF2": 0.0, "r²SCAN+rVV10": 0.0, "optB88-vdW": 0.0, "RPBE": 0.0}, {"member": "CH3CH2I and then H2", "note": "The precursor's carbon has no sink in the model's main runs, so any that stays shuts the face, and limits the growth by assumption. A lack of deposition by the precursor alone, or a window's upper end, is therefore no sign that it's stable. In the other limit, if its carbon can also become graphite with no barrier, which may be too easy, the precursor alone first goes on depositing at 275 °C in rev-vdW-DF2. Only bare C atoms and chains become graphite, so any other fragments can jam the face, and delay that by over 100 K.", "rev-vdW-DF2": 0.0, "r²SCAN+rVV10": 125.0, "optB88-vdW": 0.0, "RPBE": 0.0}, {"member": "CH3CH2OH", "note": "The precursor's carbon has no sink in the model's main runs, so any that stays shuts the face, and limits the growth by assumption. A lack of deposition by the precursor alone, or a window's upper end, is therefore no sign that it's stable. In the other limit, if its carbon can also become graphite with no barrier, which may be too easy, the precursor alone first goes on depositing at 275 °C in rev-vdW-DF2. Only bare C atoms and chains become graphite, so any other fragments can jam the face, and delay that by over 100 K.", "rev-vdW-DF2": 0.0, "r²SCAN+rVV10": 0.0, "optB88-vdW": 0.0, "RPBE": 0.0}, {"member": "CH3OH", "note": "The precursor's carbon has no sink in the model's main runs, so any that stays shuts the face, and limits the growth by assumption. A lack of deposition by the precursor alone, or a window's upper end, is therefore no sign that it's stable. In the other limit, if its carbon can also become graphite with no barrier, which may be too easy, the precursor alone first goes on depositing at 275 °C in rev-vdW-DF2. Only bare C atoms and chains become graphite, so any other fragments can jam the face, and delay that by over 100 K. Growth counts as self-limited at 650 °C in rev-vdW-DF2, though it's unlimited at a lower temperature. Only thresholds tell the two apart, so it may still rise in step with the dose.", "rev-vdW-DF2": 0.0, "r²SCAN+rVV10": 0.0, "optB88-vdW": 0.0, "RPBE": 0.0}, {"member": "H2", "note": "The precursor's carbon has no sink in the model's main runs, so any that stays shuts the face, and limits the growth by assumption. A lack of deposition by the precursor alone, or a window's upper end, is therefore no sign that it's stable. In the other limit, if its carbon can also become graphite with no barrier, which may be too easy, the precursor alone first goes on depositing at 275 °C in rev-vdW-DF2. Only bare C atoms and chains become graphite, so any other fragments can jam the face, and delay that by over 100 K.", "rev-vdW-DF2": 0.0, "r²SCAN+rVV10": 125.0, "optB88-vdW": 0.0, "RPBE": 0.0}, {"member": "H2O", "note": "With shared crowding, 0 K. The precursor's own deposition leaves 0 K of rev-vdW-DF2's window if its carbon can also become graphite with no barrier. At 350 °C rev-vdW-DF2 favours solid C after Ru(dmbd)(CO)3, by 0.98 eV an atom; and RuO2 after H2O, by 0.19 eV an atom. The model keeps such atoms on top, for another dose to remove, so a real film may be less pure, or that solid. The precursor's carbon has no sink in the model's main runs, so any that stays shuts the face, and limits the growth by assumption. A lack of deposition by the precursor alone, or a window's upper end, is therefore no sign that it's stable. In the other limit, if its carbon can also become graphite with no barrier, which may be too easy, the precursor alone first goes on depositing at 275 °C in rev-vdW-DF2. Only bare C atoms and chains become graphite, so any other fragments can jam the face, and delay that by over 100 K.", "rev-vdW-DF2": 125.0, "r²SCAN+rVV10": 100.0, "optB88-vdW": 125.0, "RPBE": 50.0}, {"member": "HCHO", "note": "The precursor's carbon has no sink in the model's main runs, so any that stays shuts the face, and limits the growth by assumption. A lack of deposition by the precursor alone, or a window's upper end, is therefore no sign that it's stable. In the other limit, if its carbon can also become graphite with no barrier, which may be too easy, the precursor alone first goes on depositing at 275 °C in rev-vdW-DF2. Only bare C atoms and chains become graphite, so any other fragments can jam the face, and delay that by over 100 K. Growth counts as self-limited at 575 to 650 °C in rev-vdW-DF2; 575 to 650 °C in optB88-vdW, though it's unlimited at a lower temperature. Only thresholds tell the two apart, so it may still rise in step with the dose.", "rev-vdW-DF2": 0.0, "r²SCAN+rVV10": 0.0, "optB88-vdW": 0.0, "RPBE": 0.0}, {"member": "HCOOH", "note": "The precursor's own deposition leaves 0 K of rev-vdW-DF2's window if its carbon can also become graphite with no barrier. At 400 °C rev-vdW-DF2 favours solid C after Ru(dmbd)(CO)3, by 1.08 eV an atom. The model keeps such atoms on top, for another dose to remove, so a real film may be less pure, or that solid. The precursor's carbon has no sink in the model's main runs, so any that stays shuts the face, and limits the growth by assumption. A lack of deposition by the precursor alone, or a window's upper end, is therefore no sign that it's stable. In the other limit, if its carbon can also become graphite with no barrier, which may be too easy, the precursor alone first goes on depositing at 275 °C in rev-vdW-DF2. Only bare C atoms and chains become graphite, so any other fragments can jam the face, and delay that by over 100 K.", "rev-vdW-DF2": 50.0, "r²SCAN+rVV10": 25.0, "optB88-vdW": 50.0, "RPBE": 0.0}, {"member": "HI and then H2", "note": "The precursor's carbon has no sink in the model's main runs, so any that stays shuts the face, and limits the growth by assumption. A lack of deposition by the precursor alone, or a window's upper end, is therefore no sign that it's stable. In the other limit, if its carbon can also become graphite with no barrier, which may be too easy, the precursor alone first goes on depositing at 275 °C in rev-vdW-DF2. Only bare C atoms and chains become graphite, so any other fragments can jam the face, and delay that by over 100 K.", "rev-vdW-DF2": 0.0, "r²SCAN+rVV10": 125.0, "optB88-vdW": 0.0, "RPBE": 0.0}, {"member": "N2H4", "note": "With shared crowding, 25 K. The precursor's own deposition leaves 0 K of rev-vdW-DF2's window if its carbon can also become graphite with no barrier. At 375 °C rev-vdW-DF2 favours solid C after Ru(dmbd)(CO)3, by 1.12 eV an atom. The model keeps such atoms on top, for another dose to remove, so a real film may be less pure, or that solid. The precursor's carbon has no sink in the model's main runs, so any that stays shuts the face, and limits the growth by assumption. A lack of deposition by the precursor alone, or a window's upper end, is therefore no sign that it's stable. In the other limit, if its carbon can also become graphite with no barrier, which may be too easy, the precursor alone first goes on depositing at 275 °C in rev-vdW-DF2. Only bare C atoms and chains become graphite, so any other fragments can jam the face, and delay that by over 100 K. At 275 °C in RPBE the cycles don't settle, but swing, and their mean is given. Such swings need the model's uniform layer, and may not be real.", "rev-vdW-DF2": 100.0, "r²SCAN+rVV10": 50.0, "optB88-vdW": 125.0, "RPBE": 75.0}, {"member": "N2O", "note": "With shared crowding, 0 K. The precursor's own deposition leaves 0 K of rev-vdW-DF2's window if its carbon can also become graphite with no barrier. At 375 °C rev-vdW-DF2 favours solid C after Ru(dmbd)(CO)3, by 0.96 eV an atom; and RuO2 after N2O, by 0.05 eV an atom. The model keeps such atoms on top, for another dose to remove, so a real film may be less pure, or that solid. The precursor's carbon has no sink in the model's main runs, so any that stays shuts the face, and limits the growth by assumption. A lack of deposition by the precursor alone, or a window's upper end, is therefore no sign that it's stable. In the other limit, if its carbon can also become graphite with no barrier, which may be too easy, the precursor alone first goes on depositing at 275 °C in rev-vdW-DF2. Only bare C atoms and chains become graphite, so any other fragments can jam the face, and delay that by over 100 K.", "rev-vdW-DF2": 100.0, "r²SCAN+rVV10": 75.0, "optB88-vdW": 100.0, "RPBE": 0.0}, {"member": "NH3", "note": "With shared crowding, 0 K. The precursor's own deposition leaves 0 K of rev-vdW-DF2's window if its carbon can also become graphite with no barrier. At 400 °C rev-vdW-DF2 favours solid C after Ru(dmbd)(CO)3, by 1.12 eV an atom. The model keeps such atoms on top, for another dose to remove, so a real film may be less pure, or that solid. The precursor's carbon has no sink in the model's main runs, so any that stays shuts the face, and limits the growth by assumption. A lack of deposition by the precursor alone, or a window's upper end, is therefore no sign that it's stable. In the other limit, if its carbon can also become graphite with no barrier, which may be too easy, the precursor alone first goes on depositing at 275 °C in rev-vdW-DF2. Only bare C atoms and chains become graphite, so any other fragments can jam the face, and delay that by over 100 K.", "rev-vdW-DF2": 25.0, "r²SCAN+rVV10": 0.0, "optB88-vdW": 0.0, "RPBE": 0.0}, {"member": "NH3 and then H2", "note": "With shared crowding, 0 K. The precursor's own deposition leaves 0 K of rev-vdW-DF2's window if its carbon can also become graphite with no barrier. At 400 °C rev-vdW-DF2 favours solid C after Ru(dmbd)(CO)3, by 1.13 eV an atom. The model keeps such atoms on top, for another dose to remove, so a real film may be less pure, or that solid. The precursor's carbon has no sink in the model's main runs, so any that stays shuts the face, and limits the growth by assumption. A lack of deposition by the precursor alone, or a window's upper end, is therefore no sign that it's stable. In the other limit, if its carbon can also become graphite with no barrier, which may be too easy, the precursor alone first goes on depositing at 275 °C in rev-vdW-DF2. Only bare C atoms and chains become graphite, so any other fragments can jam the face, and delay that by over 100 K.", "rev-vdW-DF2": 25.0, "r²SCAN+rVV10": 125.0, "optB88-vdW": 25.0, "RPBE": 0.0}, {"member": "O2", "note": "With shared crowding, 0 K. The precursor's own deposition leaves 25 K of rev-vdW-DF2's window if its carbon can also become graphite with no barrier. At 325 °C rev-vdW-DF2 favours solid C after Ru(dmbd)(CO)3, by 1.00 eV an atom; and RuO2 after O2, by 0.66 eV an atom. The model keeps such atoms on top, for another dose to remove, so a real film may be less pure, or that solid. The precursor's carbon has no sink in the model's main runs, so any that stays shuts the face, and limits the growth by assumption. A lack of deposition by the precursor alone, or a window's upper end, is therefore no sign that it's stable. In the other limit, if its carbon can also become graphite with no barrier, which may be too easy, the precursor alone first goes on depositing at 275 °C in rev-vdW-DF2. Only bare C atoms and chains become graphite, so any other fragments can jam the face, and delay that by over 100 K. RuO2 leaves as fast as its vapour pressure in the model allows at 500 °C in RPBE. That rate is an upper bound, and the pressure can be several powers of ten off, so any etching, onset or end of growth there is unsure. At 250 °C in rev-vdW-DF2 the cycles don't settle, but swing, and their mean is given. Such swings need the model's uniform layer, and may not be real.", "rev-vdW-DF2": 175.0, "r²SCAN+rVV10": 125.0, "optB88-vdW": 200.0, "RPBE": 225.0}, {"member": "O2 and then CH3OH", "note": "With shared crowding, 0 K. The precursor's own deposition leaves 100 K of rev-vdW-DF2's window if its carbon can also become graphite with no barrier. At 300 °C rev-vdW-DF2 favours solid C after Ru(dmbd)(CO)3, by 0.95 eV an atom; and RuO2 after O2, by 0.68 eV an atom; and C after CH3OH, by 0.35 eV an atom. The model keeps such atoms on top, for another dose to remove, so a real film may be less pure, or that solid. The precursor's carbon has no sink in the model's main runs, so any that stays shuts the face, and limits the growth by assumption. A lack of deposition by the precursor alone, or a window's upper end, is therefore no sign that it's stable. In the other limit, if its carbon can also become graphite with no barrier, which may be too easy, the precursor alone first goes on depositing at 275 °C in rev-vdW-DF2. Only bare C atoms and chains become graphite, so any other fragments can jam the face, and delay that by over 100 K. RuO2 leaves as fast as its vapour pressure in the model allows at 500 °C in RPBE. That rate is an upper bound, and the pressure can be several powers of ten off, so any etching, onset or end of growth there is unsure.", "rev-vdW-DF2": 250.0, "r²SCAN+rVV10": 225.0, "optB88-vdW": 225.0, "RPBE": 225.0}, {"member": "O2 and then H2", "note": "With shared crowding, 0 K. The precursor's own deposition leaves 100 K of rev-vdW-DF2's window if its carbon can also become graphite with no barrier. At 300 °C rev-vdW-DF2 favours solid C after Ru(dmbd)(CO)3, by 0.78 eV an atom; and RuO2 after O2, by 0.68 eV an atom. The model keeps such atoms on top, for another dose to remove, so a real film may be less pure, or that solid. The precursor's carbon has no sink in the model's main runs, so any that stays shuts the face, and limits the growth by assumption. A lack of deposition by the precursor alone, or a window's upper end, is therefore no sign that it's stable. In the other limit, if its carbon can also become graphite with no barrier, which may be too easy, the precursor alone first goes on depositing at 275 °C in rev-vdW-DF2. Only bare C atoms and chains become graphite, so any other fragments can jam the face, and delay that by over 100 K. RuO2 leaves as fast as its vapour pressure in the model allows at 500 °C in RPBE. That rate is an upper bound, and the pressure can be several powers of ten off, so any etching, onset or end of growth there is unsure.", "rev-vdW-DF2": 250.0, "r²SCAN+rVV10": 225.0, "optB88-vdW": 225.0, "RPBE": 250.0}, {"member": "O2 and then NH3", "note": "With shared crowding, 0 K. The precursor's own deposition leaves 75 K of rev-vdW-DF2's window if its carbon can also become graphite with no barrier. At 300 °C rev-vdW-DF2 favours solid C after Ru(dmbd)(CO)3, by 1.00 eV an atom; and RuO2 after O2, by 0.68 eV an atom; and RuO2 after NH3, by 0.41 eV an atom. The model keeps such atoms on top, for another dose to remove, so a real film may be less pure, or that solid. The precursor's carbon has no sink in the model's main runs, so any that stays shuts the face, and limits the growth by assumption. A lack of deposition by the precursor alone, or a window's upper end, is therefore no sign that it's stable. In the other limit, if its carbon can also become graphite with no barrier, which may be too easy, the precursor alone first goes on depositing at 275 °C in rev-vdW-DF2. Only bare C atoms and chains become graphite, so any other fragments can jam the face, and delay that by over 100 K. RuO2 leaves as fast as its vapour pressure in the model allows at 500 °C in RPBE. That rate is an upper bound, and the pressure can be several powers of ten off, so any etching, onset or end of growth there is unsure. At 200 and 250 °C in rev-vdW-DF2 the cycles don't settle, but swing, and their mean is given. Such swings need the model's uniform layer, and may not be real.", "rev-vdW-DF2": 225.0, "r²SCAN+rVV10": 125.0, "optB88-vdW": 200.0, "RPBE": 225.0}, {"member": "O3", "note": "With shared crowding, 0 K. The precursor's own deposition leaves 25 K of rev-vdW-DF2's window if its carbon can also become graphite with no barrier. At 325 °C rev-vdW-DF2 favours solid C after Ru(dmbd)(CO)3, by 1.00 eV an atom; and RuO2 after O3, by 0.78 eV an atom. The model keeps such atoms on top, for another dose to remove, so a real film may be less pure, or that solid. The precursor's carbon has no sink in the model's main runs, so any that stays shuts the face, and limits the growth by assumption. A lack of deposition by the precursor alone, or a window's upper end, is therefore no sign that it's stable. In the other limit, if its carbon can also become graphite with no barrier, which may be too easy, the precursor alone first goes on depositing at 275 °C in rev-vdW-DF2. Only bare C atoms and chains become graphite, so any other fragments can jam the face, and delay that by over 100 K. At 250 °C in rev-vdW-DF2 the cycles don't settle, but swing, and their mean is given. Such swings need the model's uniform layer, and may not be real.", "rev-vdW-DF2": 175.0, "r²SCAN+rVV10": 125.0, "optB88-vdW": 200.0, "RPBE": 225.0}, {"member": "O3 and then H2", "note": "With shared crowding, 0 K. The precursor's own deposition leaves 100 K of rev-vdW-DF2's window if its carbon can also become graphite with no barrier. At 300 °C rev-vdW-DF2 favours solid C after Ru(dmbd)(CO)3, by 0.78 eV an atom; and RuO2 after O3, by 0.80 eV an atom. The model keeps such atoms on top, for another dose to remove, so a real film may be less pure, or that solid. The precursor's carbon has no sink in the model's main runs, so any that stays shuts the face, and limits the growth by assumption. A lack of deposition by the precursor alone, or a window's upper end, is therefore no sign that it's stable. In the other limit, if its carbon can also become graphite with no barrier, which may be too easy, the precursor alone first goes on depositing at 275 °C in rev-vdW-DF2. Only bare C atoms and chains become graphite, so any other fragments can jam the face, and delay that by over 100 K.", "rev-vdW-DF2": 250.0, "r²SCAN+rVV10": 225.0, "optB88-vdW": 225.0, "RPBE": 250.0}, {"member": "chd", "note": "The precursor's carbon has no sink in the model's main runs, so any that stays shuts the face, and limits the growth by assumption. A lack of deposition by the precursor alone, or a window's upper end, is therefore no sign that it's stable. In the other limit, if its carbon can also become graphite with no barrier, which may be too easy, the precursor alone first goes on depositing at 275 °C in rev-vdW-DF2. Only bare C atoms and chains become graphite, so any other fragments can jam the face, and delay that by over 100 K.", "rev-vdW-DF2": 0.0, "r²SCAN+rVV10": 0.0, "optB88-vdW": 0.0, "RPBE": 0.0}], "agreement": {"margin": 25.0, "all methods but RPBE": {"on_each_member's_sign": {"agree": 9, "disagree": 0, "too_close_to_tell": 13}, "on_each_pair's_order": {"agree": 107, "disagree": 11, "too_close_to_tell": 113}}, "all methods": {"on_each_member's_sign": {"agree": 8, "disagree": 0, "too_close_to_tell": 14}, "on_each_pair's_order": {"agree": 98, "disagree": 11, "too_close_to_tell": 122}}, "r²SCAN+rVV10 against rev-vdW-DF2": {"on_each_member's_sign": {"agree": 9, "disagree": 0, "too_close_to_tell": 13}, "on_each_pair's_order": {"agree": 113, "disagree": 11, "too_close_to_tell": 107}, "mean_difference": 2.27, "mean_absolute_difference_as_percent_of_the_mean_size": 51.4, "mean_absolute_difference_in_changes_between_members_as_percent_of_their_mean_size": 59.7}, "optB88-vdW against rev-vdW-DF2": {"on_each_member's_sign": {"agree": 10, "disagree": 0, "too_close_to_tell": 12}, "on_each_pair's_order": {"agree": 145, "disagree": 0, "too_close_to_tell": 86}, "mean_difference": -2.27, "mean_absolute_difference_as_percent_of_the_mean_size": 11.4, "mean_absolute_difference_in_changes_between_members_as_percent_of_their_mean_size": 14.6}, "RPBE against rev-vdW-DF2": {"on_each_member's_sign": {"agree": 8, "disagree": 0, "too_close_to_tell": 14}, "on_each_pair's_order": {"agree": 122, "disagree": 0, "too_close_to_tell": 109}, "mean_difference": -10.2, "mean_absolute_difference_as_percent_of_the_mean_size": 24.3, "mean_absolute_difference_in_changes_between_members_as_percent_of_their_mean_size": 31.2}}}]}